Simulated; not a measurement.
{"formula": "MgRhCu", "space_group": "Imma", "property": "orbital make-up of the electronic states", "method": {"name": "r²SCAN, with Löwdin's projections of the states", "program": "our DFT code", "known_error": "In our tests on 61 crystals, our DFT code and VASP agreed within 0.05 eV on a centre and 1 point on a share nine times in ten, but another choice of orbitals often changes a share by 10 to 60% of itself, and typically moves a centre by 0.1 eV, or by 0.3 for an early metal's d and 0.7 for a metal's p."}, "notes": ["Our DFT code projects the states on free atoms' orbitals, made orthogonal by Löwdin's method, and our own script averages over energy, so counts and shares are approximate.", "A shell's centre is the mean energy of the middle 80% of its filled states, over all its element's atoms, and its marks are the means around their 10% and 90% points. Its count includes its share of the bonds, so a formally empty shell has one too.", "Energies are from the Fermi level, and states are counted down to −12 eV. A shell may have gaps between its marks, so its centre is a mean and needn't be a level. Weight in a distant band can pull a mark far out, and the centre too.", "Densities of states are of both spins, and are converged to about 5%, except beside narrow peaks and in dips. Those at the Fermi level are averaged over about 0.1 eV, so beside a steep edge they take in its tail.", "The rest of the states lies in shells that aren't named, such as most elements' outer s, or in no orbital, as between the atoms. Most metals' empty p shells aren't projected on, so their neighbours' counts and shares take in part of that weight."], "structure": {"cell": {"a": 4.815, "b": 5.297, "c": 6.985}, "sites": [["Mg", "4e", 0, 0.25, 0.6273], ["Rh", "4a", 0, 0, 0], ["Cu", "4c", 0.25, 0.25, 0.25]], "relaxed_in": "r²SCAN", "starting_structure": "a guess, made by putting other elements into a known structure and scaling its cell"}, "values": {"filled_shells": {"Rh 4d": {"electrons_per_atom": 8.7, "centre_eV": -2.29, "lower_mark_eV": -4.4, "upper_mark_eV": -0.6}, "Cu 3d": {"electrons_per_atom": 9.7, "centre_eV": -3.03, "lower_mark_eV": -4.3, "upper_mark_eV": -1.5}}, "states_at_the_fermi_level_per_eV_per_atom": 0.69, "mean_states_per_eV_per_atom_in_ranges_from_the_fermi_level": {"−1.5 to 0 eV": 1.09, "−0.3 to 0 eV": 0.69, "0 to 0.3 eV": 0.58, "0 to 1.5 eV": 0.4}, "shares_at_the_fermi_level_percent": {"Rh 4d": 59, "Cu 3d": 12, "the rest": 28}, "states_at_the_fermi_level_per_eV_per_atom_of_its_element": {"Rh 4d": 1.23, "Cu 3d": 0.25}}, "ground_state": {"method": "r²SCAN", "program": "our DFT code", "energy_above_hull_meV_per_atom": 86, "magnetic_order": "none"}, "notes_on_the_results": {"notes": ["Within 1.5 eV of the Fermi level the density of states, per eV and atom and averaged over about 0.1 eV, is highest (2.24) at −1.25 eV. It stays above half of that from −1.48 to −0.98 eV. Within 1.5 eV of the Fermi level it is lowest (0.27) at +1.20 eV."]}, "run_times": {"this_property": ["Our DFT code, r²SCAN single point with density of states (6 atoms, 9×9×9 k-mesh, 17×17×17 k-mesh for the density of states): 21 s on 16 vCPUs (AMD EPYC)."]}}